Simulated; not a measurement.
{"formula": "CsAgMgTe2", "space_group": "I-4m2", "property": "band gap", "method": {"name": "HSE06, without phonons or spin–orbit coupling, but for the values that name the coupling", "program": "dft", "known_error": "In our tests on 80 compounds of Cu or Ag, HSE06 missed the measured gap by 0.35 eV on average, and was usually too narrow."}, "notes": ["The change that spin–orbit coupling makes to the gap is from HSE06 made self-consistent with it."], "structure": {"cell": {"a": 4.568, "c": 15.754}, "sites": [["Cs", "2a", 0, 0, 0], ["Ag", "2c", 0, 0.5, 0.25], ["Mg", "2d", 0, 0.5, 0.75], ["Te", "4e", 0, 0, 0.3583]], "relaxed_in": "r²SCAN+rVV10", "starting_structure": "a guess, made by putting other elements into another crystal's structure, and relaxing or resizing it with learned potentials"}, "values": {"band_gap_eV": 2.56, "gap_type": "direct", "valence_top_at": "Γ", "conduction_bottom_at": "Γ", "least_direct_gap_eV": 2.56, "band_gap_with_spin_orbit_eV": 2.32, "least_direct_gap_with_spin_orbit_eV": 2.32}, "ground_state": {"method": "r²SCAN+rVV10", "program": "dft", "energy_above_hull_meV_per_atom": 0, "band_gap_eV": 2.24, "band_gap_with_spin_orbit_eV": 2.04, "magnetic_order": "none"}, "run_times": {"this_property": ["HSE06 single point with band energies (5 atoms, 75 k-points, bands at 4 k-points): 20 s on 16 vCPUs (Intel Xeon).", "HSE06 single point (5 atoms, 32 k-points): 6 s on 16 vCPUs (Intel Xeon).", "HSE06+SOC single point (5 atoms, 32 k-points): 68 s on 16 vCPUs (Intel Xeon).", "Together these used 25 vCPU-minutes."]}}